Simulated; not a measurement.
{"material": "Pnna GeAsSe(001) on Ia-3 Sc₂O₃(100)", "family": "junctions of semiconductors and insulators", "design": {"substrate": "Sc2O3", "film": "GeAsSe", "fit": 1}, "method": "One abrupt interface between two stoichiometric slabs in vacuum, at 0 K, with the film strained to the substrate. Indices are on the axes of each space group's standard setting. Each crystal was relaxed beforehand in r²SCAN+rVV10 in VASP. The learned potential PET-MAD ranked its faces and endings, and with D3 chose the arrangement, and but for magnetic metals and some other magnets set the film's thinning and inner displacements and each slab's far face, which DFT holds as they are. r²SCAN+rVV10 in our DFT code (PAW, 480 eV, dipole correction) relaxed up to 6 Å on each side of the interface, and the same atoms of each slab alone, for up to three pairs of endings. The values are those of the pair with the highest work of separation less the cost of its two cuts, which is the potential's less what the bare slabs gain in DFT. Band edges are those of the unstrained bulk crystals in HSE06, plus any spin–orbit shift from r²SCAN in VASP, lined up by the atoms' potentials in each slab's middle, and followed to the interface along any field there.", "check_against_measurements": {"summary": "The valence offsets were compared with published measurements on 103 pairs, whatever face was measured, and the conduction offsets on 40, many of them derived from measured gaps. They were 0.91 and 0.93 eV off (root mean square). Half of the valence offsets were within 0.38 eV, but 19 missed by over 1 eV, and the worst by 3.9 eV. Sorted afterwards, those with a face that is said to be made neutral by a partly filled plane, or with a warning of a field, did no better than predicting no change, and those with a gap of over 6 eV were about 1.2 eV off. The work and the dipole are unchecked. About a fifth of the library was added after this comparison: most of its magnets, ordered alloys and semimetals, every crystal of over 24 atoms, and those with Pr, Nd or a noble gas.", "properties": {"valence offset": {"bar": "missed, with a mean error in a change of 0.92 eV, against a bar of 0.35 and 1.76 for predicting no change", "least_change_taken_as_resolved": "0.95 eV"}, "conduction offset": {"bar": "missed, with a mean error in a change of 0.70 eV, against a bar of 0.35 and 1.42 for predicting no change", "least_change_taken_as_resolved": "0.95 eV"}}}, "warnings": ["Only those faces of Sc₂O₃ that have small cells were tried, so it may have one of lower energy.", "Nothing tests how far the two crystals would react in time, or whether this interface could be grown. Other faces, endings or oxygen contents can give very different values."], "caution": "Some of these results are doubtful; see the notes after them.", "substrate": {"formula": "Sc2O3", "space_group": "Ia-3", "lattice_lengths_A": [9.841, 9.841, 9.841], "face": "(100)", "cells_in_the_ending": 1, "outer_planes_before_relaxing": "O, Sc₂ at 1.2 Å, Sc₂ at 1.5 Å, O₇ at 2.3 Å (the cut goes through a plane of O₈, and leaves it partly filled, with O)", "on_the_relaxed_bare_face": "each element's outermost atom lies at a depth of 0.0 Å for O and 1.2 Å for Sc", "hse06_gap_eV": 5.69, "r2scan_rvv10_gap_without_spin_orbit_coupling_eV": 4.42, "spin_orbit_coupling_included": false, "bare_ionisation_energy_eV": 6.22, "bare_electron_affinity_eV": 0.53}, "film": {"formula": "GeAsSe", "space_group": "Pnna", "lattice_lengths_A": [5.091, 10.189, 11.843], "face": "(001)", "cells_in_the_ending": 1, "outer_planes_before_relaxing": "As₂Se₂, Ge₃ at 1.6 Å, Ge at 1.8 Å", "on_the_relaxed_bare_face": "each element's outermost atom lies at a depth of 0.0 Å for Se, 0.2 Å for As and 1.5 Å for Ge", "note": "The lattice lengths are the unstrained crystal's, and the bare levels the strained film's.", "hse06_gap_eV": 2.28, "r2scan_rvv10_gap_without_spin_orbit_coupling_eV": 1.83, "spin_orbit_coupling_included": true, "bare_ionisation_energy_eV": 5.92, "bare_electron_affinity_eV": 3.64}, "fit": "2 cells of GeAsSe(001) on 1 of Sc₂O₃(100), with [100] along [001], in 96.9 Å² and 256 atoms; the film is strained by −3.4% and −3.4% in the plane and +3.4% along its normal", "values": {"valence_offset_eV": 0.98, "conduction_offset_eV": -2.43, "work_of_separation_J_per_m2": 0.78, "shortest_distance_across_A": 1.78, "interface_dipole_eV": 0.68, "alignment": "straddling (type I), with the lower conduction edge in GeAsSe and the higher valence edge in GeAsSe"}, "standard_errors": {}, "definitions": {"valence_offset_eV": "The film's valence edge less the substrate's.", "conduction_offset_eV": "The film's conduction edge less the substrate's.", "work_of_separation_J_per_m2": "The energy to part the interface into two relaxed slabs, with the film still strained.", "shortest_distance_across_A": "The shortest distance between an atom of the substrate and one of the film.", "interface_dipole_eV": "How far joining raises the film's levels against the substrate's, from where a common vacuum level puts them."}, "search": ["the learned potential PET-MAD, with D3's dispersion, relaxed 64 placings of 2 pairs of endings, and has a work of separation of 0.84 J/m² for this one", "Sc₂O₃ ends, before relaxing and in one cell of its face, in O, Sc₂ at 1.2 Å, Sc₂ at 1.5 Å, O₇ at 2.3 Å (the cut goes through a plane of O₈, and leaves it partly filled, with O)", "GeAsSe ends, before relaxing and in one cell of its face, in As₂Se₂, Ge₃ at 1.6 Å, Ge at 1.8 Å"], "other_endings": ["in the same DFT with Sc₂O₃ ending in O₂, Sc₂ at 1.2 Å, Sc₂ at 1.5 Å, O₆ at 2.3 Å (the cut goes through a plane of O₈, and leaves it partly filled, with O₂), which ranks 0.22 J/m² behind: valence offset +2.56 eV, conduction offset −0.84 eV, dipole +0.58 eV and work of separation 0.45 J/m², with a bare ionisation energy of 7.90 eV for Sc₂O₃ and As–O nearest across (its joined cell's furthest atom, of O, moved 0.35 Å)"], "bonding": "shortest distance across 1.78 Å (Ge–O, the film's atom first); contacts within 1.17 times their covalent radii and 0.7 Å of both atoms' shortest: Ge–O 1.0 per nm² at 1.78 Å, Se–Sc 6.2 per nm² at 2.92–3.35 Å, As–Sc 2.1 per nm² at 3.26–3.29 Å", "structure": {"cell_A": [[9.841, 0.0, 0.0], [0.0, 9.841, 0.0], [0.0, 0.0, 57.6]], "symbols": "O Sc Sc Sc Sc O O O O O O O O O O O Sc Sc Sc Sc Sc Sc Sc Sc O O O O O O O O O O O O Sc Sc Sc Sc Sc Sc Sc Sc O O O O O O O O O O O O Sc Sc Sc Sc Sc Sc Sc Sc O O O O O O O O O O O O Sc Sc Sc Sc Sc Sc Sc Sc O O O O O O O O O O O O Sc Sc Sc Sc Sc Sc Sc Sc O O O O O O O O O O O O Sc Sc Sc Sc Sc Sc Sc Sc O O O O O O O O O O O O Sc Sc Sc Sc Sc Sc Sc Sc O O O O O O O O O O O Sc Sc Sc Sc O Se Se As As Ge Ge Ge Ge As As Se Se Se Se As As Ge Ge Ge Ge As As Se Se Se Se As As Ge Ge Ge Ge As As Se Se Se Se As As Ge Ge Ge Ge As As Se Se Se Se As As Ge Ge Ge Ge As As Se Se Se Se As As Ge Ge Ge Ge As As Se Se Se Se As As Ge Ge Ge Ge As As Se Se Se Se As As Ge Ge Ge Ge As As Se Se", "substrate_atoms": 160, "positions_from_the_learned_potential_A": [[8.39, 6.14, 6.71], [4.57, 7.18, 7.9], [9.37, 7.32, 7.87], [2.41, 0.12, 8.22], [7.64, 4.93, 8.08], [1.34, 8.16, 8.42], [8.88, 3.5, 8.77], [6.15, 6.56, 8.69], [3.66, 1.53, 8.71], [3.5, 5.94, 8.81], [8.45, 8.69, 8.87], [6.58, 0.97, 8.9], [6.22, 3.91, 9.17], [1.18, 1.06, 9.32], [8.75, 6.11, 9.36], [3.91, 8.7, 8.92], [7.35, 7.49, 10.17], [7.42, 2.4, 9.88], [2.57, 2.32, 10.21], [2.43, 7.29, 10.1], [5.1, 0.45, 9.92], [9.69, 4.53, 10.27], [9.76, 9.53, 10.16], [5.03, 5.15, 10.11], [8.8, 1.18, 11.08], [3.89, 3.72, 11.05], [5.93, 8.7, 11.05], [1.1, 6.07, 11.02], [3.43, 1.04, 11.42], [1.53, 8.73, 11.33], [6.45, 6.02, 11.4], [8.31, 3.84, 11.46], [3.75, 6.43, 11.47], [6.11, 1.56, 11.48], [8.65, 8.36, 11.56], [1.2, 3.4, 11.38], [2.49, 4.91, 12.2], [7.33, 0.06, 12.21], [9.48, 2.44, 12.57], [0.35, 7.39, 12.56], [5.26, 7.39, 12.54], [4.62, 2.43, 12.56], [7.37, 4.92, 12.92], [2.47, 9.83, 12.9], [6.09, 3.4, 13.62], [3.75, 8.32, 13.62], [1.17, 1.52, 13.62], [8.67, 6.44, 13.62], [6.44, 8.78, 13.72], [8.32, 1.07, 13.72], [3.4, 3.85, 13.72], [1.52, 5.99, 13.72], [1.07, 8.67, 14.07], [5.99, 6.09, 14.07], [3.85, 1.17, 14.07], [8.78, 3.75, 14.07], [2.46, 2.46, 15.01], [2.46, 7.38, 15.01], [7.38, 7.38, 15.01], [7.38, 2.46, 15.01], [0.0, 5.27, 15.01], [4.92, 9.49, 15.01], [4.92, 4.57, 15.01], [0.0, 0.35, 15.01], [3.85, 6.09, 15.95], [8.78, 8.67, 15.95], [1.07, 3.75, 15.95], [5.99, 1.17, 15.95], [8.32, 5.99, 16.3], [6.44, 3.85, 16.3], [1.52, 1.07, 16.3], [3.4, 8.78, 16.3], [8.67, 1.52, 16.41], [1.17, 6.44, 16.41], [3.75, 3.4, 16.41], [6.09, 8.32, 16.41], [7.38, 0.0, 17.12], [2.46, 4.92, 17.12], [4.57, 7.38, 17.47], [5.27, 2.46, 17.47], [0.35, 2.46, 17.47], [9.49, 7.38, 17.47], [2.46, 0.0, 17.82], [7.38, 4.92, 17.82], [1.17, 8.32, 18.54], [8.67, 3.4, 18.54], [6.09, 6.44, 18.54], [3.75, 1.52, 18.54], [1.52, 3.85, 18.64], [3.4, 5.99, 18.64], [8.32, 8.78, 18.64], [6.44, 1.07, 18.64], [5.99, 3.75, 18.99], [1.07, 1.17, 18.99], [8.78, 6.09, 18.99], [3.85, 8.67, 18.99], [7.38, 7.38, 19.93], [7.38, 2.46, 19.93], [2.46, 2.46, 19.93], [2.46, 7.38, 19.93], [4.92, 0.35, 19.93], [0.0, 4.57, 19.93], [0.0, 9.49, 19.93], [4.92, 5.27, 19.93], [8.78, 1.17, 20.87], [3.85, 3.75, 20.87], [5.99, 8.67, 20.87], [1.07, 6.09, 20.87], [3.4, 1.07, 21.22], [1.52, 8.78, 21.22], [6.44, 5.99, 21.22], [8.32, 3.85, 21.22], [3.75, 6.44, 21.33], [6.09, 1.52, 21.33], [8.67, 8.32, 21.33], [1.17, 3.4, 21.33], [2.47, 4.91, 22.02], [7.37, 0.01, 22.04], [9.49, 2.45, 22.38], [0.36, 7.4, 22.39], [5.23, 7.41, 22.4], [4.57, 2.45, 22.4], [7.36, 4.93, 22.75], [2.5, 9.79, 22.74], [6.09, 3.42, 23.44], [3.74, 8.3, 23.47], [1.19, 1.49, 23.39], [8.66, 6.44, 23.58], [6.41, 8.8, 23.53], [8.3, 1.1, 23.57], [3.39, 3.83, 23.55], [1.53, 6.0, 23.47], [1.03, 8.68, 23.86], [5.97, 6.12, 23.9], [3.91, 1.15, 23.9], [8.76, 3.76, 23.92], [2.5, 2.34, 24.8], [2.44, 7.49, 25.03], [7.28, 7.55, 24.77], [7.38, 2.51, 24.83], [0.16, 5.28, 24.67], [4.77, 9.41, 25.05], [4.86, 4.66, 24.82], [0.02, 0.33, 24.81], [3.67, 5.96, 25.73], [8.67, 8.77, 25.65], [1.11, 3.73, 25.65], [5.99, 1.17, 25.98], [6.37, 3.89, 26.1], [1.39, 1.16, 26.08], [3.26, 8.89, 26.06], [8.61, 1.63, 26.33], [1.01, 6.33, 26.13], [3.7, 3.27, 26.26], [6.18, 8.34, 26.25], [7.43, 9.73, 26.81], [2.33, 4.96, 26.78], [5.33, 2.66, 27.12], [0.41, 2.47, 27.08], [1.25, 3.98, 28.31], [6.19, 4.35, 50.89], [4.38, 1.3, 50.89], [1.95, 8.6, 50.65], [3.71, 6.88, 50.65], [5.28, 2.82, 49.37], [3.03, 0.35, 49.2], [2.62, 5.29, 49.18], [5.29, 7.74, 49.0], [1.94, 1.94, 47.74], [3.7, 3.68, 47.73], [6.18, 6.2, 47.49], [4.4, 9.28, 47.5], [1.92, 9.26, 44.73], [3.74, 6.23, 44.73], [6.16, 3.68, 44.5], [4.42, 1.95, 44.52], [2.83, 7.75, 43.19], [5.09, 5.29, 43.04], [5.5, 0.36, 43.04], [2.84, 2.82, 42.88], [6.16, 6.87, 41.55], [4.42, 8.62, 41.56], [1.96, 1.29, 41.35], [3.7, 4.37, 41.35], [6.16, 4.37, 38.61], [4.42, 1.29, 38.6], [1.96, 8.62, 38.39], [3.7, 6.87, 38.4], [5.29, 2.83, 37.08], [3.04, 0.36, 36.92], [2.62, 5.29, 36.91], [5.29, 7.74, 36.76], [1.95, 1.95, 35.45], [3.7, 3.69, 35.44], [6.19, 6.23, 35.22], [4.38, 9.25, 35.22], [1.76, 9.18, 32.43], [3.63, 6.19, 32.5], [6.2, 3.68, 32.43], [4.38, 1.91, 32.4], [2.72, 7.67, 30.91], [5.22, 5.35, 31.0], [5.43, 0.19, 31.06], [2.92, 2.69, 30.62], [6.16, 6.88, 29.38], [4.42, 8.59, 29.39], [2.16, 1.07, 29.06], [4.08, 4.24, 29.21], [1.27, 4.35, 50.89], [9.3, 1.3, 50.89], [6.87, 8.6, 50.65], [8.63, 6.88, 50.65], [0.36, 2.82, 49.37], [7.95, 0.35, 49.2], [7.54, 5.29, 49.18], [0.37, 7.74, 49.0], [6.86, 1.94, 47.74], [8.62, 3.68, 47.73], [1.26, 6.2, 47.49], [9.32, 9.28, 47.5], [6.84, 9.26, 44.73], [8.66, 6.23, 44.73], [1.24, 3.68, 44.5], [9.34, 1.95, 44.52], [7.75, 7.75, 43.19], [0.17, 5.29, 43.04], [0.58, 0.36, 43.04], [7.76, 2.82, 42.88], [1.24, 6.87, 41.55], [9.34, 8.62, 41.56], [6.88, 1.29, 41.35], [8.62, 4.37, 41.35], [1.24, 4.37, 38.61], [9.34, 1.29, 38.6], [6.88, 8.62, 38.39], [8.62, 6.87, 38.4], [0.37, 2.83, 37.08], [7.96, 0.36, 36.92], [7.55, 5.29, 36.91], [0.37, 7.74, 36.76], [6.87, 1.95, 35.45], [8.62, 3.69, 35.44], [1.27, 6.23, 35.22], [9.3, 9.25, 35.22], [7.03, 9.21, 32.55], [8.65, 5.88, 32.32], [1.19, 3.94, 31.8], [9.45, 2.07, 32.08], [7.83, 7.57, 31.03], [0.48, 4.89, 29.66], [0.56, 0.35, 30.68], [7.71, 2.96, 30.69], [1.3, 7.09, 29.01], [9.23, 8.59, 29.28], [6.7, 1.26, 29.3], [8.15, 4.34, 28.84]], "relaxed_positions_A": [[8.39, 6.14, 6.71], [4.57, 7.18, 7.9], [9.37, 7.32, 7.87], [2.41, 0.12, 8.22], [7.64, 4.93, 8.08], [1.34, 8.16, 8.42], [8.88, 3.5, 8.77], [6.15, 6.56, 8.69], [3.66, 1.53, 8.71], [3.5, 5.94, 8.81], [8.45, 8.69, 8.87], [6.58, 0.97, 8.9], [6.22, 3.91, 9.17], [1.18, 1.06, 9.32], [8.75, 6.11, 9.36], [3.91, 8.7, 8.92], [7.35, 7.49, 10.17], [7.42, 2.4, 9.88], [2.57, 2.32, 10.21], [2.43, 7.29, 10.1], [5.1, 0.45, 9.92], [9.69, 4.53, 10.27], [9.76, 9.53, 10.16], [5.03, 5.15, 10.11], [8.8, 1.18, 11.08], [3.89, 3.72, 11.05], [5.93, 8.7, 11.05], [1.1, 6.07, 11.02], [3.43, 1.04, 11.42], [1.53, 8.73, 11.33], [6.45, 6.02, 11.4], [8.31, 3.84, 11.46], [3.75, 6.43, 11.47], [6.11, 1.56, 11.48], [8.65, 8.36, 11.56], [1.2, 3.4, 11.38], [2.49, 4.91, 12.2], [7.33, 0.06, 12.21], [9.48, 2.44, 12.57], [0.35, 7.39, 12.56], [5.26, 7.39, 12.54], [4.62, 2.43, 12.56], [7.37, 4.92, 12.92], [2.47, 9.83, 12.9], [6.09, 3.4, 13.62], [3.75, 8.32, 13.62], [1.17, 1.52, 13.62], [8.67, 6.44, 13.62], [6.44, 8.78, 13.72], [8.32, 1.07, 13.72], [3.4, 3.85, 13.72], [1.52, 5.99, 13.72], [1.07, 8.67, 14.07], [5.99, 6.09, 14.07], [3.85, 1.17, 14.07], [8.78, 3.75, 14.07], [2.46, 2.46, 15.01], [2.46, 7.38, 15.01], [7.38, 7.38, 15.01], [7.38, 2.46, 15.01], [0.0, 5.27, 15.01], [4.92, 9.49, 15.01], [4.92, 4.57, 15.01], [0.0, 0.35, 15.01], [3.85, 6.09, 15.95], [8.78, 8.67, 15.95], [1.07, 3.75, 15.95], [5.99, 1.17, 15.95], [8.32, 5.99, 16.3], [6.44, 3.85, 16.3], [1.52, 1.07, 16.3], [3.4, 8.78, 16.3], [8.67, 1.52, 16.41], [1.17, 6.44, 16.41], [3.75, 3.4, 16.41], [6.09, 8.32, 16.41], [7.38, 0.0, 17.12], [2.46, 4.92, 17.12], [4.57, 7.38, 17.47], [5.27, 2.46, 17.47], [0.35, 2.46, 17.47], [9.49, 7.38, 17.47], [2.46, 0.0, 17.82], [7.38, 4.92, 17.82], [1.17, 8.32, 18.54], [8.67, 3.4, 18.54], [6.09, 6.44, 18.54], [3.75, 1.52, 18.54], [1.52, 3.85, 18.64], [3.4, 5.99, 18.64], [8.32, 8.78, 18.64], [6.44, 1.07, 18.64], [5.99, 3.75, 18.99], [1.07, 1.17, 18.99], [8.78, 6.09, 18.99], [3.85, 8.67, 18.99], [7.38, 7.38, 19.93], [7.38, 2.46, 19.93], [2.46, 2.46, 19.93], [2.46, 7.38, 19.93], [4.92, 0.35, 19.93], [0.0, 4.57, 19.93], [0.0, 9.49, 19.93], [4.92, 5.27, 19.93], [8.78, 1.17, 20.87], [3.85, 3.75, 20.87], [5.99, 8.67, 20.87], [1.07, 6.09, 20.87], [3.4, 1.07, 21.22], [1.52, 8.78, 21.22], [6.44, 5.99, 21.22], [8.32, 3.85, 21.22], [3.75, 6.44, 21.33], [6.09, 1.52, 21.33], [8.67, 8.32, 21.33], [1.17, 3.4, 21.33], [2.47, 4.92, 22.02], [7.37, 0.01, 22.04], [9.49, 2.46, 22.38], [0.36, 7.4, 22.39], [5.23, 7.4, 22.4], [4.57, 2.45, 22.39], [7.37, 4.94, 22.75], [2.5, 9.8, 22.74], [6.1, 3.42, 23.44], [3.74, 8.29, 23.48], [1.19, 1.49, 23.39], [8.66, 6.44, 23.59], [6.42, 8.8, 23.54], [8.3, 1.1, 23.57], [3.39, 3.83, 23.55], [1.53, 6.0, 23.48], [1.04, 8.68, 23.87], [5.98, 6.12, 23.9], [3.91, 1.15, 23.9], [8.76, 3.76, 23.92], [2.5, 2.35, 24.78], [2.44, 7.49, 25.03], [7.29, 7.55, 24.78], [7.38, 2.51, 24.82], [0.15, 5.29, 24.68], [4.79, 9.42, 25.04], [4.87, 4.65, 24.82], [0.03, 0.33, 24.81], [3.66, 5.96, 25.71], [8.67, 8.78, 25.65], [1.11, 3.73, 25.64], [6.0, 1.17, 25.97], [6.37, 3.89, 26.1], [1.4, 1.16, 26.07], [3.28, 8.89, 26.06], [8.61, 1.64, 26.33], [1.01, 6.33, 26.16], [3.7, 3.27, 26.27], [6.19, 8.34, 26.27], [7.44, 9.74, 26.81], [2.34, 4.95, 26.76], [5.33, 2.66, 27.11], [0.42, 2.46, 27.07], [1.27, 3.98, 28.31], [6.17, 4.37, 50.9], [4.36, 1.32, 50.9], [1.93, 8.62, 50.66], [3.68, 6.9, 50.66], [5.26, 2.84, 49.38], [3.01, 0.37, 49.21], [2.6, 5.31, 49.19], [5.26, 7.76, 49.02], [1.92, 1.96, 47.75], [3.67, 3.7, 47.74], [6.16, 6.23, 47.5], [4.37, 9.3, 47.51], [1.9, 9.28, 44.75], [3.72, 6.25, 44.74], [6.14, 3.71, 44.52], [4.39, 1.97, 44.53], [2.8, 7.77, 43.2], [5.07, 5.31, 43.05], [5.48, 0.38, 43.05], [2.81, 2.84, 42.89], [6.13, 6.89, 41.56], [4.39, 8.64, 41.57], [1.93, 1.31, 41.36], [3.68, 4.39, 41.36], [6.14, 4.39, 38.62], [4.4, 1.31, 38.62], [1.94, 8.64, 38.4], [3.67, 6.89, 38.41], [5.26, 2.85, 37.09], [3.01, 0.38, 36.93], [2.6, 5.31, 36.92], [5.27, 7.76, 36.77], [1.93, 1.97, 35.46], [3.68, 3.71, 35.45], [6.17, 6.25, 35.23], [4.36, 9.28, 35.23], [1.72, 9.18, 32.47], [3.63, 6.18, 32.53], [6.19, 3.65, 32.46], [4.36, 1.93, 32.41], [2.7, 7.66, 30.96], [5.23, 5.35, 31.03], [5.41, 0.2, 31.08], [2.91, 2.71, 30.63], [6.14, 6.9, 29.41], [4.39, 8.58, 29.43], [2.13, 1.06, 29.09], [4.09, 4.25, 29.23], [1.25, 4.37, 50.9], [9.28, 1.32, 50.9], [6.85, 8.62, 50.66], [8.6, 6.9, 50.66], [0.34, 2.84, 49.38], [7.93, 0.37, 49.21], [7.52, 5.31, 49.19], [0.34, 7.76, 49.02], [6.84, 1.96, 47.75], [8.59, 3.7, 47.74], [1.23, 6.23, 47.5], [9.29, 9.3, 47.51], [6.82, 9.28, 44.75], [8.64, 6.25, 44.74], [1.22, 3.71, 44.52], [9.31, 1.97, 44.53], [7.73, 7.77, 43.2], [0.15, 5.31, 43.05], [0.55, 0.38, 43.05], [7.74, 2.84, 42.89], [1.21, 6.89, 41.56], [9.32, 8.64, 41.57], [6.85, 1.31, 41.36], [8.6, 4.39, 41.36], [1.22, 4.39, 38.62], [9.32, 1.31, 38.62], [6.86, 8.64, 38.4], [8.59, 6.89, 38.41], [0.34, 2.85, 37.09], [7.93, 0.38, 36.93], [7.52, 5.31, 36.92], [0.35, 7.76, 36.77], [6.85, 1.97, 35.46], [8.6, 3.71, 35.45], [1.25, 6.25, 35.23], [9.28, 9.28, 35.23], [7.04, 9.22, 32.55], [8.61, 5.88, 32.39], [1.16, 3.96, 31.79], [9.44, 2.11, 32.08], [7.83, 7.55, 31.06], [0.49, 4.88, 29.62], [0.53, 0.34, 30.7], [7.68, 2.97, 30.68], [1.3, 7.11, 29.01], [9.22, 8.58, 29.29], [6.67, 1.28, 29.31], [8.15, 4.36, 28.84]], "largest_force_eV_per_A": 0.077}, "notes_on_the_results": {"warnings": ["Sc₂O₃'s bare levels, and so the dipole, are those of its partly filled plane, and may be far from a real surface's. So may the line-up, where the crystals hardly bond.", "The joined cell has rearranged, moving an atom of Ge in GeAsSe by 1.3 Å, and another search could end elsewhere."]}, "run_times": ["structure search with the learned potential PET-MAD and D3 (256 atoms): 948 s on 16 vCPUs (AMD EPYC).", "r²SCAN+rVV10 potentials and edges of a bulk crystal in our DFT code, 2 runs (24 to 40 atoms): 10 to 32 s each on 16 vCPUs (Intel Xeon).", "HSE06 band edges of a bulk crystal in our DFT code, 2 runs (24 to 40 atoms): 33 to 41 s each on 60 vCPUs (AMD EPYC, Intel Xeon).", "r²SCAN+rVV10 relaxation of a slab in our DFT code, 6 runs (96 to 256 atoms): 141 to 3,556 s each on 16 vCPUs (AMD EPYC, Intel Xeon).", "r²SCAN+rVV10 single point of a slab in our DFT code, 5 runs (96 to 256 atoms): 55 to 449 s each on 16 vCPUs (AMD EPYC, Intel Xeon)."]}